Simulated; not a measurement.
{"material": "I-42d CuAlSe₂(110) on Fm-3m CaS(100)", "family": "junctions of semiconductors and insulators", "design": {"substrate": "CaS", "film": "CuAlSe2", "fit": 1}, "method": "One abrupt interface between two stoichiometric slabs in vacuum, at 0 K, with the film strained to the substrate. Indices are on the axes of each space group's standard setting. Each crystal was relaxed beforehand in r²SCAN+rVV10 in VASP. The learned potential PET-MAD ranked its faces and endings, and with D3 chose the arrangement, and but for magnetic metals and some other magnets set the film's thinning and inner displacements and each slab's far face, which DFT holds as they are. r²SCAN+rVV10 in our DFT code (PAW, 480 eV, dipole correction) relaxed up to 6 Å on each side of the interface, and the same atoms of each slab alone, for up to three pairs of endings. The values are those of the pair with the highest work of separation less the cost of its two cuts, which is the potential's less what the bare slabs gain in DFT. Band edges are those of the unstrained bulk crystals in HSE06, plus any spin–orbit shift from r²SCAN in VASP, lined up by the atoms' potentials in each slab's middle, and followed to the interface along any field there.", "check_against_measurements": {"summary": "The valence offsets were compared with published measurements on 103 pairs, whatever face was measured, and the conduction offsets on 40, many of them derived from measured gaps. They were 0.91 and 0.93 eV off (root mean square). Half of the valence offsets were within 0.38 eV, but 19 missed by over 1 eV, and the worst by 3.9 eV. Sorted afterwards, those with a face that is said to be made neutral by a partly filled plane, or with a warning of a field, did no better than predicting no change, and those with a gap of over 6 eV were about 1.2 eV off. The work and the dipole are unchecked. About a fifth of the library was added after this comparison: most of its magnets, ordered alloys and semimetals, every crystal of over 24 atoms, and those with Pr, Nd or a noble gas.", "properties": {"valence offset": {"bar": "missed, with a mean error in a change of 0.92 eV, against a bar of 0.35 and 1.76 for predicting no change", "least_change_taken_as_resolved": "0.95 eV"}, "conduction offset": {"bar": "missed, with a mean error in a change of 0.70 eV, against a bar of 0.35 and 1.42 for predicting no change", "least_change_taken_as_resolved": "0.95 eV"}}}, "known_limit": "Our DFT code often warns that a k-mesh, which is shifted off Γ, lacks the crystal's symmetry. For 107 bulk crystals with that warning, the HSE06 gaps were within 0.1 eV of VASP's. Its effect on the slabs is untested.", "warnings": ["Nothing tests how far the two crystals would react in time, or whether this interface could be grown. Other faces, endings or oxygen contents can give very different values."], "substrate": {"formula": "CaS", "space_group": "Fm-3m", "lattice_lengths_A": [5.684, 5.684, 5.684], "face": "(100)", "cells_in_the_ending": 1, "outer_planes_before_relaxing": "CaS, CaS at 2.8 Å", "on_the_relaxed_bare_face": "each element's outermost atom lies at a depth of 0.0 Å for S and 0.1 Å for Ca", "hse06_gap_eV": 3.4, "r2scan_rvv10_gap_without_spin_orbit_coupling_eV": 2.75, "spin_orbit_coupling_included": false, "bare_ionisation_energy_eV": 5.33, "bare_electron_affinity_eV": 1.94}, "film": {"formula": "CuAlSe2", "space_group": "I-42d", "lattice_lengths_A": [5.575, 5.575, 11.013], "face": "(110)", "cells_in_the_ending": 1, "outer_planes_before_relaxing": "CuAlSe₂, CuAlSe₂ at 2.0 Å", "on_the_relaxed_bare_face": "each element's outermost atom lies at a depth of 0.0 Å for Se, 1.0 Å for Cu and 1.0 Å for Al", "note": "The lattice lengths are the unstrained crystal's, and the bare levels the strained film's.", "hse06_gap_eV": 2.31, "r2scan_rvv10_gap_without_spin_orbit_coupling_eV": 1.52, "spin_orbit_coupling_included": true, "bare_ionisation_energy_eV": 5.96, "bare_electron_affinity_eV": 3.65}, "fit": "3 cells of CuAlSe₂(110) on 8 of CaS(100), with [1-10] along [011], in 129.2 Å² and 256 atoms; the film is strained by +1.9% and −2.7% in the plane and +0.9% along its normal", "values": {"valence_offset_eV": 1.06, "conduction_offset_eV": -0.02, "work_of_separation_J_per_m2": 0.61, "shortest_distance_across_A": 2.3, "interface_dipole_eV": 1.69, "alignment": "between types I and II, as the two conduction edges are nearly level"}, "standard_errors": {}, "definitions": {"valence_offset_eV": "The film's valence edge less the substrate's.", "conduction_offset_eV": "The film's conduction edge less the substrate's.", "work_of_separation_J_per_m2": "The energy to part the interface into two relaxed slabs, with the film still strained.", "shortest_distance_across_A": "The shortest distance between an atom of the substrate and one of the film.", "interface_dipole_eV": "How far joining raises the film's levels against the substrate's, from where a common vacuum level puts them."}, "search": ["the learned potential PET-MAD, with D3's dispersion, relaxed 32 placings, and has a work of separation of 0.64 J/m² for this one", "CaS ends, before relaxing and in one cell of its face, in CaS, CaS at 2.8 Å", "CuAlSe₂ ends, before relaxing and in one cell of its face, in CuAlSe₂, CuAlSe₂ at 2.0 Å"], "other_endings": [], "bonding": "shortest distance across 2.30 Å (Cu–S, the film's atom first); contacts within 1.17 times their covalent radii and 0.7 Å of both atoms' shortest: Cu–S 1.5 per nm² at 2.30–2.33 Å, Al–S 1.5 per nm² at 2.33–2.36 Å, Se–Ca 6.2 per nm² at 2.79–3.42 Å", "structure": {"cell_A": [[-8.039, 0.0, 0.0], [-4.019, -16.077, 0.0], [0.0, 0.0, 56.0]], "symbols": "Ca S Ca S Ca S Ca S Ca S Ca S Ca S Ca S Ca S Ca S Ca S Ca S Ca S Ca S Ca S Ca S Ca S Ca S Ca S Ca S Ca S Ca S Ca S Ca S Ca S Ca S Ca S Ca S Ca S Ca S Ca S Ca S Ca S Ca S Ca S Ca S Ca S Ca S Ca S Ca S Ca S Ca S Ca S Ca S Ca S Ca S Ca S Ca S Ca S Ca S Ca S Ca S Ca S Ca S Ca S Ca S Se Cu Al Se Se Cu Al Se Se Cu Al Se Se Cu Al Se Se Cu Al Se Se Cu Al Se Se Cu Al Se Se Cu Al Se Se Cu Al Se Se Cu Al Se Se Cu Al Se Se Cu Al Se Se Cu Al Se Se Cu Al Se Se Cu Al Se Se Cu Al Se Se Cu Al Se Se Cu Al Se Se Cu Al Se Se Cu Al Se Se Cu Al Se Se Cu Al Se Se Cu Al Se Se Cu Al Se Se Cu Al Se Se Cu Al Se Se Cu Al Se Se Cu Al Se Se Cu Al Se Se Cu Al Se Se Cu Al Se Se Cu Al Se Se Cu Al Se Se Cu Al Se Se Cu Al Se Se Cu Al Se", "substrate_atoms": 112, "positions_from_the_learned_potential_A": [[-8.04, -12.06, 7.09], [-6.03, -10.05, 7.01], [-6.03, -10.05, 9.85], [-8.04, -12.06, 9.88], [-8.04, -12.06, 12.71], [-6.03, -10.05, 12.71], [-6.03, -10.05, 15.55], [-8.04, -12.06, 15.55], [-8.04, -12.06, 18.39], [-6.03, -10.05, 18.39], [-6.03, -10.03, 21.2], [-8.03, -12.05, 21.35], [-8.03, -12.03, 24.2], [-6.02, -9.98, 24.57], [-8.04, -8.04, 7.09], [-6.03, -6.03, 7.01], [-6.03, -6.03, 9.85], [-8.04, -8.04, 9.88], [-8.04, -8.04, 12.71], [-6.03, -6.03, 12.71], [-6.03, -6.03, 15.55], [-8.04, -8.04, 15.55], [-8.04, -8.04, 18.39], [-6.03, -6.03, 18.39], [-6.03, -6.0, 21.21], [-8.03, -8.08, 21.22], [-8.08, -7.86, 24.03], [-6.02, -5.97, 23.95], [-8.04, -4.02, 7.09], [-6.03, -2.01, 7.01], [-6.03, -2.01, 9.85], [-8.04, -4.02, 9.88], [-8.04, -4.02, 12.71], [-6.03, -2.01, 12.71], [-6.03, -2.01, 15.55], [-8.04, -4.02, 15.55], [-8.04, -4.02, 18.39], [-6.03, -2.01, 18.39], [-6.03, -2.02, 21.18], [-8.03, -4.03, 21.16], [-8.02, -4.02, 23.98], [-6.06, -2.02, 23.89], [-4.02, -12.06, 7.09], [-10.05, -10.05, 7.01], [-10.05, -10.05, 9.85], [-4.02, -12.06, 9.88], [-4.02, -12.06, 12.71], [-10.05, -10.05, 12.71], [-10.05, -10.05, 15.55], [-4.02, -12.06, 15.55], [-4.02, -12.06, 18.39], [-10.05, -10.05, 18.39], [-10.05, -10.04, 21.31], [-4.02, -12.05, 21.35], [-4.02, -12.06, 24.23], [-10.06, -10.03, 24.26], [-4.02, -8.04, 7.09], [-2.01, -6.03, 7.01], [-2.01, -6.03, 9.85], [-4.02, -8.04, 9.88], [-4.02, -8.04, 12.71], [-2.01, -6.03, 12.71], [-2.01, -6.03, 15.55], [-4.02, -8.04, 15.55], [-4.02, -8.04, 18.39], [-2.01, -6.03, 18.39], [-2.01, -5.99, 21.2], [-4.03, -8.08, 21.23], [-3.97, -7.85, 24.02], [-2.02, -5.93, 23.97], [-4.02, -4.02, 7.09], [-2.01, -2.01, 7.01], [-2.01, -2.01, 9.85], [-4.02, -4.02, 9.88], [-4.02, -4.02, 12.71], [-2.01, -2.01, 12.71], [-2.01, -2.01, 15.55], [-4.02, -4.02, 15.55], [-4.02, -4.02, 18.39], [-2.01, -2.01, 18.39], [-2.01, -2.02, 21.16], [-4.02, -4.02, 21.16], [-4.03, -4.0, 24.0], [-1.98, -2.07, 23.84], [-4.02, -0.0, 7.09], [-6.03, -14.07, 7.01], [-6.03, -14.07, 9.85], [-4.02, -0.0, 9.88], [-8.04, -16.08, 12.71], [-6.03, -14.07, 12.71], [-6.03, -14.07, 15.55], [-8.04, -16.08, 15.55], [-8.04, -16.08, 18.39], [-6.03, -14.07, 18.39], [-6.03, -14.09, 21.29], [-8.05, -16.04, 21.24], [-3.96, -0.22, 24.1], [-6.04, -14.18, 24.15], [-8.04, -0.0, 7.09], [-10.05, -14.07, 7.01], [-10.05, -14.07, 9.85], [-8.04, -0.0, 9.88], [-4.02, -16.08, 12.71], [-10.05, -14.07, 12.71], [-10.05, -14.07, 15.55], [-4.02, -16.08, 15.55], [-4.02, -16.08, 18.39], [-10.05, -14.07, 18.39], [-10.05, -14.09, 21.24], [-12.05, -16.03, 21.23], [-0.06, -0.19, 24.08], [-10.02, -14.26, 24.38], [-10.05, -15.57, 48.99], [-7.94, -0.4, 48.0], [-4.16, -0.35, 47.97], [-10.09, -10.16, 48.6], [-3.91, -13.0, 46.63], [-9.93, -14.6, 46.83], [-5.97, -3.5, 46.63], [-8.04, -12.98, 46.57], [-10.02, -10.23, 44.63], [-3.99, -0.86, 44.68], [-8.05, -0.87, 44.64], [-10.06, -15.63, 44.62], [-8.05, -12.93, 42.66], [-6.02, -3.53, 42.64], [-10.04, -14.26, 42.65], [-4.0, -12.92, 42.64], [-10.03, -15.6, 40.67], [-8.03, -0.86, 40.66], [-4.01, -0.86, 40.66], [-10.06, -10.25, 40.65], [-4.03, -12.93, 38.68], [-10.04, -14.25, 38.67], [-6.02, -3.54, 38.67], [-8.02, -12.92, 38.66], [-10.03, -10.24, 36.69], [-4.01, -0.86, 36.69], [-8.03, -0.86, 36.68], [-10.06, -15.61, 36.67], [-8.05, -12.93, 34.71], [-6.02, -3.53, 34.69], [-10.04, -14.26, 34.69], [-4.0, -12.92, 34.68], [-10.03, -15.6, 32.71], [-8.03, -0.86, 32.71], [-4.01, -0.86, 32.7], [-10.06, -10.25, 32.69], [-3.99, -13.03, 30.82], [-10.02, -14.37, 30.6], [-6.05, -3.57, 30.7], [-8.03, -12.98, 30.78], [-10.01, -10.23, 28.73], [-3.78, -1.0, 28.64], [-7.89, -0.73, 28.75], [-9.88, -15.6, 28.53], [-7.98, -12.87, 26.95], [-5.9, -14.09, 26.45], [-10.08, -13.96, 26.68], [-3.98, -12.74, 26.96], [-2.01, -4.85, 48.99], [-3.92, -5.76, 48.0], [-8.18, -5.7, 47.97], [-6.07, -15.52, 48.6], [-3.91, -2.28, 46.63], [-1.9, -3.88, 46.83], [-9.99, -8.86, 46.63], [-8.04, -2.26, 46.57], [-6.0, -15.59, 44.63], [-8.01, -6.22, 44.68], [-4.03, -6.23, 44.64], [-2.02, -4.91, 44.62], [-8.05, -2.21, 42.66], [-10.04, -8.89, 42.64], [-2.0, -3.54, 42.65], [-4.0, -2.2, 42.64], [-1.99, -4.88, 40.67], [-4.01, -6.21, 40.66], [-8.03, -6.22, 40.66], [-6.04, -15.61, 40.65], [-4.03, -2.21, 38.68], [-2.0, -3.53, 38.67], [-10.04, -8.9, 38.67], [-8.02, -2.2, 38.66], [-6.01, -15.6, 36.69], [-8.03, -6.21, 36.69], [-4.01, -6.22, 36.68], [-2.02, -4.89, 36.67], [-8.05, -2.21, 34.71], [-10.04, -8.89, 34.69], [-2.0, -3.54, 34.69], [-4.0, -2.2, 34.68], [-1.99, -4.88, 32.71], [-4.01, -6.21, 32.71], [-8.03, -6.22, 32.7], [-6.04, -15.61, 32.69], [-4.05, -2.22, 30.73], [-2.0, -3.53, 30.53], [-10.06, -8.92, 30.71], [-8.01, -2.17, 30.69], [-5.92, -15.52, 28.6], [-8.0, -6.42, 28.75], [-4.05, -6.33, 28.72], [-1.99, -5.07, 28.67], [-8.18, -2.14, 26.83], [-6.11, -3.13, 27.4], [-2.22, -2.92, 27.76], [-4.12, -2.23, 26.59], [-6.03, -10.21, 48.99], [-7.94, -11.12, 48.0], [-4.16, -11.06, 47.97], [-6.07, -4.8, 48.6], [-7.93, -7.64, 46.63], [-5.91, -9.24, 46.83], [-5.97, -14.22, 46.63], [-4.02, -7.62, 46.57], [-6.0, -4.87, 44.63], [-3.99, -11.58, 44.68], [-8.05, -11.59, 44.64], [-6.04, -10.27, 44.62], [-4.03, -7.57, 42.66], [-6.02, -14.25, 42.64], [-6.02, -8.9, 42.65], [-8.02, -7.56, 42.64], [-6.01, -10.24, 40.67], [-8.03, -11.57, 40.66], [-4.01, -11.58, 40.66], [-6.04, -4.89, 40.65], [-8.05, -7.57, 38.68], [-6.02, -8.89, 38.67], [-6.02, -14.26, 38.67], [-4.0, -7.56, 38.66], [-6.01, -4.88, 36.69], [-4.01, -11.57, 36.69], [-8.03, -11.58, 36.68], [-6.04, -10.25, 36.67], [-4.03, -7.57, 34.71], [-6.02, -14.25, 34.69], [-6.02, -8.9, 34.69], [-8.02, -7.56, 34.68], [-6.01, -10.24, 32.71], [-8.03, -11.57, 32.71], [-4.01, -11.58, 32.7], [-6.04, -4.89, 32.69], [-8.05, -7.62, 30.8], [-6.01, -8.91, 30.7], [-6.03, -14.27, 30.68], [-4.0, -7.58, 30.75], [-6.06, -5.0, 28.79], [-3.96, -11.53, 29.0], [-8.03, -11.53, 28.89], [-6.01, -10.3, 28.77], [-4.02, -7.82, 26.88], [-9.97, -9.15, 26.41], [-6.11, -9.04, 26.71], [-8.04, -7.73, 26.8]], "relaxed_positions_A": [[-8.04, -12.06, 7.09], [-6.03, -10.05, 7.01], [-6.03, -10.05, 9.85], [-8.04, -12.06, 9.88], [-8.04, -12.06, 12.71], [-6.03, -10.05, 12.71], [-6.03, -10.05, 15.55], [-8.04, -12.06, 15.55], [-8.04, -12.06, 18.39], [-6.03, -10.05, 18.39], [-6.02, -10.04, 21.21], [-8.03, -12.05, 21.35], [-8.03, -12.04, 24.2], [-6.02, -9.97, 24.58], [-8.04, -8.04, 7.09], [-6.03, -6.03, 7.01], [-6.03, -6.03, 9.85], [-8.04, -8.04, 9.88], [-8.04, -8.04, 12.71], [-6.03, -6.03, 12.71], [-6.03, -6.03, 15.55], [-8.04, -8.04, 15.55], [-8.04, -8.04, 18.39], [-6.03, -6.03, 18.39], [-6.03, -6.01, 21.21], [-8.03, -8.08, 21.22], [-8.08, -7.86, 24.03], [-6.01, -5.97, 23.95], [-8.04, -4.02, 7.09], [-6.03, -2.01, 7.01], [-6.03, -2.01, 9.85], [-8.04, -4.02, 9.88], [-8.04, -4.02, 12.71], [-6.03, -2.01, 12.71], [-6.03, -2.01, 15.55], [-8.04, -4.02, 15.55], [-8.04, -4.02, 18.39], [-6.03, -2.01, 18.39], [-6.03, -2.02, 21.18], [-8.04, -4.03, 21.15], [-8.02, -4.02, 23.98], [-6.06, -2.03, 23.88], [-4.02, -12.06, 7.09], [-10.05, -10.05, 7.01], [-10.05, -10.05, 9.85], [-4.02, -12.06, 9.88], [-4.02, -12.06, 12.71], [-10.05, -10.05, 12.71], [-10.05, -10.05, 15.55], [-4.02, -12.06, 15.55], [-4.02, -12.06, 18.39], [-10.05, -10.05, 18.39], [-10.05, -10.04, 21.31], [-4.02, -12.06, 21.35], [-4.03, -12.07, 24.23], [-10.05, -10.03, 24.24], [-4.02, -8.04, 7.09], [-2.01, -6.03, 7.01], [-2.01, -6.03, 9.85], [-4.02, -8.04, 9.88], [-4.02, -8.04, 12.71], [-2.01, -6.03, 12.71], [-2.01, -6.03, 15.55], [-4.02, -8.04, 15.55], [-4.02, -8.04, 18.39], [-2.01, -6.03, 18.39], [-2.01, -6.0, 21.2], [-4.03, -8.08, 21.23], [-3.97, -7.86, 24.03], [-2.02, -5.93, 23.96], [-4.02, -4.02, 7.09], [-2.01, -2.01, 7.01], [-2.01, -2.01, 9.85], [-4.02, -4.02, 9.88], [-4.02, -4.02, 12.71], [-2.01, -2.01, 12.71], [-2.01, -2.01, 15.55], [-4.02, -4.02, 15.55], [-4.02, -4.02, 18.39], [-2.01, -2.01, 18.39], [-2.01, -2.02, 21.16], [-4.02, -4.02, 21.16], [-4.03, -4.0, 24.0], [-1.98, -2.08, 23.83], [-4.02, -0.0, 7.09], [-6.03, -14.07, 7.01], [-6.03, -14.07, 9.85], [-4.02, -0.0, 9.88], [-8.04, -16.08, 12.71], [-6.03, -14.07, 12.71], [-6.03, -14.07, 15.55], [-8.04, -16.08, 15.55], [-8.04, -16.08, 18.39], [-6.03, -14.07, 18.39], [-6.03, -14.09, 21.28], [-8.05, -16.05, 21.23], [-3.96, -0.22, 24.09], [-6.04, -14.19, 24.12], [-8.04, -0.0, 7.09], [-10.05, -14.07, 7.01], [-10.05, -14.07, 9.85], [-8.04, -0.0, 9.88], [-4.02, -16.08, 12.71], [-10.05, -14.07, 12.71], [-10.05, -14.07, 15.55], [-4.02, -16.08, 15.55], [-4.02, -16.08, 18.39], [-10.05, -14.07, 18.39], [-10.05, -14.09, 21.24], [-12.04, -16.04, 21.22], [-0.06, -0.18, 24.07], [-10.02, -14.27, 24.37], [-10.05, -15.58, 49.02], [-7.94, -0.41, 48.03], [-4.16, -0.36, 47.99], [-10.09, -10.18, 48.63], [-3.91, -13.01, 46.65], [-9.93, -14.61, 46.85], [-5.97, -3.51, 46.65], [-8.04, -12.99, 46.59], [-10.02, -10.24, 44.66], [-3.99, -0.88, 44.71], [-8.05, -0.88, 44.66], [-10.06, -15.64, 44.64], [-8.04, -12.94, 42.68], [-6.02, -3.55, 42.67], [-10.04, -14.27, 42.67], [-4.0, -12.93, 42.66], [-10.03, -15.61, 40.69], [-8.03, -0.87, 40.69], [-4.01, -0.87, 40.68], [-10.06, -10.26, 40.67], [-4.03, -12.94, 38.71], [-10.04, -14.26, 38.69], [-6.02, -3.55, 38.69], [-8.01, -12.93, 38.68], [-10.03, -10.25, 36.71], [-4.01, -0.87, 36.71], [-8.03, -0.87, 36.7], [-10.06, -15.62, 36.69], [-8.04, -12.94, 34.73], [-6.02, -3.55, 34.71], [-10.04, -14.27, 34.72], [-4.0, -12.93, 34.71], [-10.03, -15.61, 32.74], [-8.03, -0.87, 32.73], [-4.01, -0.87, 32.73], [-10.06, -10.26, 32.72], [-3.99, -13.03, 30.83], [-10.01, -14.36, 30.63], [-6.05, -3.58, 30.73], [-8.03, -12.98, 30.79], [-10.02, -10.23, 28.74], [-3.81, -1.0, 28.66], [-7.9, -0.74, 28.76], [-9.89, -15.59, 28.55], [-7.98, -12.87, 26.95], [-5.9, -14.08, 26.41], [-10.09, -13.96, 26.68], [-4.0, -12.75, 26.97], [-2.01, -4.86, 49.02], [-3.92, -5.77, 48.03], [-8.18, -5.72, 47.99], [-6.07, -15.53, 48.63], [-3.91, -2.29, 46.65], [-1.89, -3.89, 46.85], [-9.99, -8.87, 46.65], [-8.04, -2.28, 46.59], [-6.0, -15.6, 44.66], [-8.01, -6.24, 44.71], [-4.03, -6.24, 44.66], [-2.02, -4.92, 44.64], [-8.04, -2.22, 42.68], [-10.04, -8.9, 42.67], [-2.0, -3.55, 42.67], [-4.0, -2.21, 42.66], [-1.99, -4.9, 40.69], [-4.01, -6.23, 40.69], [-8.03, -6.23, 40.68], [-6.04, -15.62, 40.67], [-4.03, -2.22, 38.71], [-2.0, -3.55, 38.69], [-10.04, -8.91, 38.69], [-8.01, -2.21, 38.68], [-6.01, -15.61, 36.71], [-8.03, -6.23, 36.71], [-4.01, -6.23, 36.7], [-2.02, -4.9, 36.69], [-8.04, -2.22, 34.73], [-10.04, -8.9, 34.71], [-2.0, -3.55, 34.72], [-4.0, -2.21, 34.71], [-1.99, -4.9, 32.74], [-4.01, -6.23, 32.73], [-8.03, -6.23, 32.73], [-6.04, -15.62, 32.72], [-4.04, -2.23, 30.74], [-1.99, -3.56, 30.61], [-10.06, -8.93, 30.72], [-8.01, -2.18, 30.71], [-5.93, -15.55, 28.63], [-8.01, -6.39, 28.76], [-4.04, -6.33, 28.74], [-2.0, -5.04, 28.7], [-8.16, -2.14, 26.83], [-6.07, -3.14, 27.39], [-2.21, -2.9, 27.74], [-4.11, -2.18, 26.59], [-6.03, -10.22, 49.02], [-7.94, -11.13, 48.03], [-4.16, -11.08, 47.99], [-6.07, -4.82, 48.63], [-7.93, -7.65, 46.65], [-5.91, -9.25, 46.85], [-5.97, -14.23, 46.65], [-4.02, -7.63, 46.59], [-6.0, -4.88, 44.66], [-3.99, -11.59, 44.71], [-8.05, -11.6, 44.66], [-6.04, -10.28, 44.64], [-4.03, -7.58, 42.68], [-6.02, -14.26, 42.67], [-6.02, -8.91, 42.67], [-8.01, -7.57, 42.66], [-6.01, -10.25, 40.69], [-8.03, -11.59, 40.69], [-4.01, -11.59, 40.68], [-6.04, -4.9, 40.67], [-8.04, -7.58, 38.71], [-6.02, -8.9, 38.69], [-6.02, -14.27, 38.69], [-4.0, -7.57, 38.68], [-6.01, -4.9, 36.71], [-4.01, -11.59, 36.71], [-8.03, -11.59, 36.7], [-6.04, -10.26, 36.69], [-4.03, -7.58, 34.73], [-6.02, -14.26, 34.71], [-6.02, -8.91, 34.72], [-8.01, -7.57, 34.71], [-6.01, -10.25, 32.74], [-8.03, -11.59, 32.73], [-4.01, -11.59, 32.73], [-6.04, -4.9, 32.72], [-8.05, -7.61, 30.8], [-6.02, -8.91, 30.73], [-6.03, -14.28, 30.71], [-4.01, -7.58, 30.77], [-6.05, -5.0, 28.79], [-3.96, -11.54, 29.01], [-8.03, -11.53, 28.9], [-6.0, -10.3, 28.78], [-4.02, -7.81, 26.89], [-9.95, -9.14, 26.39], [-6.12, -9.02, 26.73], [-8.05, -7.71, 26.81]], "largest_force_eV_per_A": 0.02}, "run_times": ["structure search with the learned potential PET-MAD and D3 (256 atoms): 297 s on 16 vCPUs (Intel Xeon).", "r²SCAN+rVV10 potentials and edges of a bulk crystal in our DFT code, 2 runs (2 to 8 atoms): 4 to 7 s each on 16 vCPUs (AMD EPYC).", "HSE06 band edges of a bulk crystal in our DFT code, 2 runs (2 to 8 atoms): 10 s each on 16 vCPUs (AMD EPYC, Intel Xeon).", "r²SCAN+rVV10 relaxation of a slab in our DFT code, 3 runs (112 to 256 atoms): 68 to 1,285 s each on 16 vCPUs (AMD EPYC).", "r²SCAN+rVV10 single point of a slab in our DFT code (256 atoms): 584 s on 60 vCPUs (Intel Xeon).", "r²SCAN+rVV10 single point of a slab in our DFT code, 2 runs (112 to 144 atoms): 123 to 320 s each on 16 vCPUs (AMD EPYC)."]}